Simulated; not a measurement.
{"formula": "Sr5(PO4)3(OH)", "space_group": "P6_3", "property": "Bader charges", "method": {"name": "r²SCAN, with Bader's analysis of the density", "program": "our DFT code", "known_error": "In our tests on over 100 crystals, our DFT code's and VASP's mean charges of an element differed by 0.01 e in the median, and by about 0.3 e at most, in perchlorates, where our DFT code's match a calculation with all the electrons."}, "notes": ["Sites are numbered by element in the order of the structure's list, and are given only where an element's atoms differ by 0.05 e or more.", "A Bader charge is not an oxidation state: in a salt it's usually smaller, and in an alloy it also counts how the atoms share the space.", "Our own script averages the atoms' charges, and gives any maximum of the density on a bond between two like atoms of a non-metal or metalloid to those atoms.", "The remaining notes are on the crystal's structure and ground state.", "The gap in r²SCAN is typically 20 to 30% too narrow, by our tests."], "values": {"mean_charges_e": {"Sr": 1.68, "H": 0.52, "P": 3.86, "O": -1.58}, "charges_of_unlike_sites_e": {"O1": -1.33, "O2": -1.6, "O3": -1.59, "O4": -1.59, "O5": -1.6}, "mean_basin_volumes_Å3": {"Sr": 16.7, "H": 3.8, "P": 2.8, "O": 15.9}}, "structure": {"cell": {"a": 9.776, "c": 7.292}, "sites": [["Sr", "2b", "1/3", "2/3", 0], ["Sr", "2b", "1/3", "2/3", 0.4997], ["Sr", "6c", 0.0142, 0.2594, 0.2508], ["H", "2a", 0, 0, 0.4348], ["P", "6c", 0.0337, 0.4008, 0.7522], ["O", "2a", 0, 0, 0.3024], ["O", "6c", 0.0824, 0.3402, 0.5828], ["O", "6c", 0.0894, 0.3525, 0.9257], ["O", "6c", 0.1216, 0.5833, 0.7457], ["O", "6c", 0.1469, 0.6665, 0.2539]], "relaxed_in": "r²SCAN", "starting_structure": "a guess, made by putting other elements into another crystal's structure, and relaxing or resizing it with learned potentials"}, "ground_state": {"method": "r²SCAN", "program": "our DFT code", "energy_above_hull_meV_per_atom": 0, "magnetic_order": "none"}, "run_times": {"this_property": ["Our DFT code, r²SCAN single point with Bader charges (44 atoms, 80 k-points): 35 s on 16 vCPUs (Intel Xeon)."]}}